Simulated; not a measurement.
{"title": "Diffusion of Ru through NiSi, as an interstitial", "series": ["Guests in NiSi, between the sites", "Ru in silicides, between the sites"], "method": "Plane-wave PAW DFT in our DFT code, in a neutral periodic cell of the ideal crystal, of fixed size, at 0 K, with no zero-point energy or spin–orbit coupling. The learned potential PET-MAD-S 1.6 proposed starting structures, and gives none of the values. r²SCAN relaxed them with quicker settings: a 2×2×2 k-mesh, a smearing of 0.2 eV, coarser grids, larger cores for a host's late metals, and plane waves that fade out around 390 eV. r²SCAN's energies are single points at those structures, on a 6×6×6 mesh (interpolated from a coarser one) with that cutoff at 510 eV and a search for lower electronic and magnetic states, and are extrapolated from a smearing of 0.1 eV to none. PBEsol, RPBE and optB86b-vdW gave single points on the coarse mesh, with spin only where r²SCAN has moments and with those structures stretched to each one's own lattice, and take r²SCAN's correction for the mesh.", "search": "The potential found 18 forms and tried 97 paths between them. r²SCAN then made 30 relaxations, screened the saddles that could matter by single points, and made 21 climbing-image elastic bands, from bent starts. No saddle's vibrations were calculated. The search lets the guest push out a host atom that stays near, but adds no other defect to the ideal crystal. This is diffusion through the perfect lattice, while in a real film grain boundaries are often much faster.", "definitions": "The migration barrier is the highest saddle of the lowest path found on which the guest can travel without end, over the defect's lowest form. The highest saddle over the guest's own element is the solution energy plus the barrier. The guest comes from hexagonal close-packed Ru. A relaxation volume is by how much the defect would swell the crystal at a fixed shape (which the bulk modulus also assumes), and directions are on the conventional cell's three axes.", "known_errors": "Interstitials' barriers in compounds haven't been checked against measurements. In tests, a final mesh 1.6 times as dense moved 9 barriers by 0.01 eV on average (0.4% of their size, and 0.03 eV at most), and 21 vacancies' formation energies by 0.03 eV on average (1.4% of their size, and 0.13 eV at most). Cells of twice the size moved 14 barriers by 0.09 eV on average (3.0% of their size, and 0.39 eV at most), and 12 vacancies' formation energies by 0.07 eV on average (2.3% of their size, and 0.29 eV at most). VASP in our DFT code's place moved 7 barriers by 0.01 eV on average (0.3% of their size, and 0.02 eV at most), and 4 vacancies' formation energies by 0.01 eV on average (0.3% of their size, and 0.02 eV at most). The search can miss a lower path or form. Of 53 routes that a test searched again, twice as hard and with other potentials, 4 ended with a saddle or a resting form over 0.1 eV lower, and 2 with one that much higher, by up to 23% of the barrier. ", "host": {"name": "NiSi", "structure": "MnP type", "space_group": "Pnma (62)", "r²SCAN lattice constants, Å": [5.113, 3.343, 5.57], "r²SCAN bulk modulus, GPa": 182, "supercell": "96 sites, at least 11.14 Å from their images", "formation energy, eV per atom": {"r²SCAN": -0.47, "PBEsol": -0.59, "RPBE": -0.46, "optB86b-vdW": -0.49}, "r²SCAN mean Bader charges, e": {"Ni": -0.53, "Si": 0.53}, "r²SCAN chemical potentials, in eV from the pure elements'": {"Ni-rich": {"Ni": 0.0, "Si": -0.95}, "Si-rich": {"Ni": -0.95, "Si": 0.0}}}, "values": {"migration barrier, eV": {"r²SCAN": 3.07, "PBEsol": 2.93, "RPBE": 2.72, "optB86b-vdW": 2.83}, "solution energy, eV": {"r²SCAN": 0.58, "PBEsol": 0.78, "RPBE": 0.48, "optB86b-vdW": 0.64}, "highest saddle over the guest's own element, eV": {"r²SCAN": 3.65, "PBEsol": 3.71, "RPBE": 3.21, "optB86b-vdW": 3.47}, "directions": "That barrier is for travel along [0 1 0] or any equivalent.", "migration barrier within the (0 0 1) plane or any equivalent (an upper bound), eV": {"r²SCAN": 3.54, "PBEsol": 3.48, "RPBE": 3.18, "optB86b-vdW": 3.33}, "migration barrier in all three dimensions (an upper bound), eV": {"r²SCAN": 3.6, "PBEsol": 3.48, "RPBE": 3.18, "optB86b-vdW": 3.33}, "with the guest never resting on a host atom's site": {"lowest such form over the lowest of all, eV": {"r²SCAN": 2.17, "PBEsol": 2.1, "RPBE": 1.85, "optB86b-vdW": 1.96}, "migration barrier from that form, eV": {"r²SCAN": 1.71, "PBEsol": 1.69, "RPBE": 1.72, "optB86b-vdW": 1.76}}, "agreement": "r²SCAN, PBEsol, RPBE and optB86b-vdW put the migration barrier from 2.72 to 3.07 eV, a spread of 11% of r²SCAN's value."}, "rates": {"about": "Each is log₁₀ of a rate in s⁻¹, as ν exp(−E/kT) with that functional's energy. ν is 5 THz, the frequency in a sine-shaped well of the limiting hop's r²SCAN height, length and mass. That leaves out the entropy and the number of equivalent hops, which can add two or more decades, and an error of 0.1 eV is 0.75 decades at 400 °C.", "one interstitial's passages over the highest saddle": {"100 °C": {"r²SCAN": -28.7, "PBEsol": -26.8, "RPBE": -24.1, "optB86b-vdW": -25.5}, "400 °C": {"r²SCAN": -10.3, "PBEsol": -9.2, "RPBE": -7.7, "optB86b-vdW": -8.5}, "800 °C": {"r²SCAN": -1.7, "PBEsol": -1.0, "RPBE": -0.1, "optB86b-vdW": -0.6}}}, "the lowest form, in r²SCAN": {"form": "The guest is on a site of Ni, 0.07 Å from its centre. An atom of Ni (4.1 Å from the guest) lies off the sites, 2.12 Å from an atom of Si.", "guest's nearest atoms' distances, Å": {"Si": [2.31, 2.32, 2.33, 2.36, 2.4, 2.41], "Ni": [2.66, 2.72, 2.73, 2.79]}, "guest's Bader charge, e": -1.18, "guest's Bader volume, Å³": 16.8, "guest's moment, μB": 0.0, "relaxation volume, Å³": 18.1, "atoms around the guest (x y z from it, Å)": "Si 1.70 0.08 -1.57; Si -1.63 1.56 -0.54; Si 0.95 -1.65 1.34; Si 0.94 1.73 1.30; Si -0.89 0.04 2.23; Si -1.66 -1.62 -0.64; Ni 2.57 0.05 0.66; Ni 0.06 -1.64 -2.16; Ni -2.64 0.00 0.71; Ni 0.09 1.72 -2.19; Ni -0.02 -3.23 -0.02; Ni 0.07 3.42 0.10"}, "the highest saddle, in r²SCAN": {"on a hop in which": "an atom of Ni moves 1.7 Å", "that atom's nearest atoms' distances, Å": {"Si": [2.18, 2.26, 2.3, 2.45, 2.78], "Ni": [2.4, 2.41, 2.58], "Ru": [2.52]}, "guest's nearest atoms' distances, Å": {"Si": [2.21, 2.22, 2.23, 2.27], "Ni": [2.46, 2.52, 2.56, 2.59, 2.62, 2.66]}, "guest's Bader charge, e": -1.62, "guest's Bader volume, Å³": 16.9, "guest's moment, μB": 0.0, "relaxation volume, Å³": 23.9, "atoms around the guest (x y z from it, Å)": "Si 2.20 0.09 0.01; Si -0.08 -1.76 1.36; Si -0.58 0.62 -2.06; Si 0.06 1.95 1.16; Ni -1.55 0.15 1.90; Ni 0.37 -1.47 -2.02; Ni -1.66 -1.89 -0.48; Ni 1.11 1.98 -1.24; Ni -1.63 1.99 -0.50; Ni 1.05 0.13 2.44; Si -2.99 0.08 0.13"}, "path": {"about": "Energies here are r²SCAN's with the quicker settings, over form A, which is the lowest with the final ones. These hops can be repeated without end, and each round advances the guest by 3.34 Å along [0 1 0] on average.", "forms": {"A": {"energy, eV": 0.0, "form": "The guest is on a site of Ni, 0.07 Å from its centre. An atom of Ni (4.1 Å from the guest) lies off the sites, 2.12 Å from an atom of Si."}, "B": {"energy, eV": 0.02, "form": "The guest is on a site of Ni, 0.09 Å from its centre. An atom of Ni (2.5 Å from the guest) lies off the sites, 2.11 Å from an atom of Si."}, "C": {"energy, eV": 1.77, "form": "The guest is on a site of Ni, 0.16 Å from its centre. Empty or shared sites: Si (2.5 Å from the guest), Ni (4.2 Å from the guest). An atom of Si (2.3 Å from the guest) lies off the sites, 2.18 Å from an atom of Ni. An atom of Ni (2.5 Å from the guest) lies off the sites, 2.09 Å from an atom of Si. An atom of Ni (3.9 Å from the guest) lies off the sites, 2.11 Å from an atom of Si."}, "D": {"energy, eV": 0.18, "form": "The guest is on a site of Ni, 0.11 Å from its centre. An atom of Ni (2.4 Å from the guest) lies off the sites, 2.1 Å from an atom of Si."}, "E": {"energy, eV": 2.81, "form": "The guest lies off the sites, 1.74 Å from the nearest. Empty or shared sites: Si (1.7 Å from the guest), Ni (2.0 Å from the guest). An atom of Si (2.3 Å from the guest) lies off the sites, 2.23 Å from an atom of Ni. An atom of Ni (2.7 Å from the guest) lies off the sites, 2.16 Å from an atom of Si."}, "F": {"energy, eV": 2.12, "form": "The guest lies off the sites, 1.89 Å from the nearest."}}, "hops": [{"from": "B", "to": "A", "in which": "an atom of Ni moves 2.38 Å and an atom of Ni moves 2.17 Å", "top, eV": 2.47}, {"from": "A", "to": "C", "in which": "an atom of Ni moves 1.9 Å", "top, eV": 2.02}, {"from": "C", "to": "D", "in which": "an atom of Ni moves 2.03 Å", "top, eV": 2.29}, {"from": "D", "to": "E", "in which": "the guest moves 2.02 Å", "top, eV": 2.91}, {"from": "E", "to": "F", "in which": "an atom of Ni moves 1.7 Å", "top, eV": 3.02}, {"from": "F", "to": "E", "in which": "an atom of Ni moves 1.7 Å", "top, eV": 3.02}, {"from": "E", "to": "D", "in which": "the guest moves 2.02 Å", "top, eV": 2.91}, {"from": "D", "to": "C", "in which": "an atom of Ni moves 2.03 Å", "top, eV": 2.29}, {"from": "C", "to": "A", "in which": "an atom of Ni moves 1.9 Å", "top, eV": 2.02}, {"from": "A", "to": "B", "in which": "an atom of Ni moves 2.38 Å and an atom of Ni moves 2.17 Å", "top, eV": 2.47}]}, "run_times": ["r²SCAN relaxation of the perfect supercell, in our DFT code (96 atoms): 26 s on 16 vCPUs (AMD EPYC).", "r²SCAN single points at the full cutoff, on the fine mesh with a search for lower electronic states, and on the coarse mesh, in our DFT code, 9 runs (96 to 97 atoms): 622 to 1,377 s each on 16 vCPUs (AMD EPYC).", "single points in PBEsol, RPBE, optB86b-vdW, in our DFT code, 2 runs (96 to 97 atoms): 66 to 658 s each on 8 vCPUs (AMD EPYC).", "relaxations of a reference crystal or molecule in each functional, in our DFT code, 8 runs (1 to 8 atoms): 6 to 66 s each on 8 vCPUs (AMD EPYC).", "a search for forms and paths with the learned potential PET-MAD-S 1.6, which only proposes structures (97 atoms): 1,275 s on 8 vCPUs (AMD EPYC).", "a stretch of the search for the lowest path, which is many r²SCAN relaxations and elastic bands, in our DFT code, 2 runs (97 atoms): 184 to 2,758 s each on 16 vCPUs (AMD EPYC)."]}